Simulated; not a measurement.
{"material": "Pmc2₁ AlInN₂(100) [wurtzite (11-20)] on F-43m SiGe(110)", "family": "junctions of semiconductors and insulators", "design": {"substrate": "SiGe", "film": "AlInN2", "fit": 1}, "method": "One abrupt interface between two stoichiometric slabs in vacuum, at 0 K, with the film strained to the substrate. Indices are on the axes of each space group's standard setting. Each crystal was relaxed beforehand in r²SCAN+rVV10 in VASP. The learned potential PET-MAD ranked its faces and endings, and with D3 chose the arrangement, and but for magnetic metals and some other magnets set the film's thinning and inner displacements and each slab's far face, which DFT holds as they are. r²SCAN+rVV10 in our DFT code (PAW, 480 eV, dipole correction) relaxed up to 6 Å on each side of the interface, and the same atoms of each slab alone, for up to three pairs of endings. The values are those of the pair with the highest work of separation less the cost of its two cuts, which is the potential's less what the bare slabs gain in DFT. Band edges are those of the unstrained bulk crystals in HSE06, plus any spin–orbit shift from r²SCAN in VASP, lined up by the atoms' potentials in each slab's middle, and followed to the interface along any field there.", "check_against_measurements": {"summary": "The valence offsets were compared with published measurements on 103 pairs, whatever face was measured, and the conduction offsets on 40, many of them derived from measured gaps. They were 0.91 and 0.93 eV off (root mean square). Half of the valence offsets were within 0.38 eV, but 19 missed by over 1 eV, and the worst by 3.9 eV. Sorted afterwards, those with a face that is said to be made neutral by a partly filled plane, or with a warning of a field, did no better than predicting no change, and those with a gap of over 6 eV were about 1.2 eV off. The work and the dipole are unchecked. About a fifth of the library was added after this comparison: most of its magnets, ordered alloys and semimetals, every crystal of over 24 atoms, and those with Pr, Nd or a noble gas.", "properties": {"valence offset": {"bar": "missed, with a mean error in a change of 0.92 eV, against a bar of 0.35 and 1.76 for predicting no change", "least_change_taken_as_resolved": "0.95 eV"}, "conduction offset": {"bar": "missed, with a mean error in a change of 0.70 eV, against a bar of 0.35 and 1.42 for predicting no change", "least_change_taken_as_resolved": "0.95 eV"}}}, "known_limit": "Our DFT code often warns that a k-mesh, which is shifted off Γ, lacks the crystal's symmetry. For 107 bulk crystals with that warning, the HSE06 gaps were within 0.1 eV of VASP's. Its effect on the slabs is untested.", "warnings": ["Under this face, AlInN₂'s ordered cell has planes with unlike shares of In and Al, where a random alloy's are alike. So its bare levels and the values belong to this ordering and ending, and needn't be the alloy's.", "AlInN₂ is a small ordered cell, which stands for a crystal whose mixed atoms are usually disordered. Its gap and band edges may differ from a random one's by a few tenths of an eV.", "Nothing tests how far the two crystals would react in time, or whether this interface could be grown. Other faces, endings or oxygen contents can give very different values."], "caution": "Some of these results are doubtful; see the notes after them.", "substrate": {"formula": "SiGe", "space_group": "F-43m", "lattice_lengths_A": [5.53, 5.53, 5.53], "face": "(110)", "cells_in_the_ending": 1, "outer_planes_before_relaxing": "SiGe, SiGe at 2.0 Å", "on_the_relaxed_bare_face": "each element's outermost atom lies at a depth of 0.0 Å for Ge and 0.8 Å for Si", "hse06_gap_eV": 1.01, "r2scan_rvv10_gap_without_spin_orbit_coupling_eV": 0.72, "spin_orbit_coupling_included": true, "bare_ionisation_energy_eV": 5.11, "bare_electron_affinity_eV": 4.1}, "film": {"formula": "AlInN2", "space_group": "Pmc2_1", "lattice_lengths_A": [3.288, 5.762, 5.368], "face": "(100)", "cells_in_the_ending": 1, "outer_planes_before_relaxing": "In₂N₂, Al₂N₂ at 1.6 Å", "on_the_relaxed_bare_face": "each element's outermost atom lies at a depth of 0.0 Å for N, 0.0 Å for In and 1.5 Å for Al", "note": "The lattice lengths are the unstrained crystal's, and the bare levels the strained film's.", "hse06_gap_eV": 2.51, "r2scan_rvv10_gap_without_spin_orbit_coupling_eV": 1.75, "spin_orbit_coupling_included": true, "bare_ionisation_energy_eV": 5.91, "bare_electron_affinity_eV": 3.4}, "fit": "2 cells of AlInN₂(100) on 3 of SiGe(110), with [001] along [001], in 64.9 Å² and 174 atoms; the film is strained by +3.0% and +1.8% in the plane and −1.3% along its normal", "values": {"valence_offset_eV": -1.62, "conduction_offset_eV": -0.12, "work_of_separation_J_per_m2": 2.19, "shortest_distance_across_A": 1.71, "interface_dipole_eV": -0.82, "alignment": "between types I and II, as the two conduction edges are nearly level"}, "standard_errors": {}, "definitions": {"valence_offset_eV": "The film's valence edge less the substrate's.", "conduction_offset_eV": "The film's conduction edge less the substrate's.", "work_of_separation_J_per_m2": "The energy to part the interface into two relaxed slabs, with the film still strained.", "shortest_distance_across_A": "The shortest distance between an atom of the substrate and one of the film.", "interface_dipole_eV": "How far joining raises the film's levels against the substrate's, from where a common vacuum level puts them."}, "search": ["the learned potential PET-MAD, with D3's dispersion, relaxed 32 placings of 2 pairs of endings, and has a work of separation of 2.16 J/m² for this one", "SiGe ends, before relaxing and in one cell of its face, in SiGe, SiGe at 2.0 Å", "AlInN₂ ends, before relaxing and in one cell of its face, in In₂N₂, Al₂N₂ at 1.6 Å", "AlInN₂'s indices are on its ordered cell's axes, and its (100) is the (11-20) face of its parent wurtzite", "the far face of SiGe, away from the interface, is capped with hydrogen, which the count of atoms includes"], "other_endings": ["in the same DFT with AlInN₂ ending in Al₂N₂, In₂N₂ at 1.6 Å, which ranks 0.35 J/m² behind: valence offset −2.52 eV, conduction offset −1.01 eV, dipole −0.83 eV and work of separation 1.84 J/m², with a bare ionisation energy of 6.79 eV for AlInN₂ and N–Si nearest across (its joined cell's furthest atom, of Si, moved 0.97 Å; less sure, for charge in r²SCAN's own bands and states deep in a bare slab's gap)"], "bonding": "shortest distance across 1.71 Å (N–Si, the film's atom first); contacts within 1.17 times their covalent radii and 0.7 Å of both atoms' shortest: N–Si 3.1 per nm² at 1.71–1.77 Å, N–Ge 1.5 per nm² at 1.98 Å, In–Si 1.5 per nm² at 2.44 Å, In–Ge 3.1 per nm² at 2.51–2.57 Å", "structure": {"cell_A": [[0.0, 5.53, 0.0], [-11.732, 0.0, 0.0], [0.0, 0.0, 56.0]], "symbols": "Ge Si Ge Si Ge Si Ge Si Ge Si Ge Si Ge Si Ge Si Ge Si Ge Si Ge Si Ge Si H H Ge Si Ge Si Ge Si Ge Si Ge Si Ge Si Ge Si Ge Si Ge Si Ge Si Ge Si Ge Si H H Ge Si Ge Si Ge Si Ge Si Ge Si Ge Si Ge Si Ge Si Ge Si Ge Si Ge Si Ge Si H H Al Al N N In In N N Al Al N N In In N N Al Al N N In In N N Al Al N N In In N N Al Al N N In In N N Al Al N N In In N N Al Al N N In In N N Al Al N N In In N N Al Al N N In In N N Al Al N N In In N N Al Al N N In In N N Al Al N N In In N N", "substrate_atoms": 78, "positions_from_the_learned_potential_A": [[-5.86, 2.75, 8.01], [-3.9, 1.4, 7.99], [-7.81, 0.0, 9.93], [-5.86, 4.15, 9.93], [-5.86, 2.77, 11.88], [-7.82, 1.38, 11.88], [-7.82, 0.0, 13.84], [-5.87, 4.15, 13.84], [-5.87, 2.77, 15.79], [-7.82, 1.38, 15.79], [-7.82, 5.53, 17.75], [-5.87, 4.15, 17.75], [-5.87, 2.77, 19.7], [-7.82, 1.38, 19.7], [-7.82, 0.0, 21.66], [-5.87, 4.15, 21.66], [-5.87, 2.77, 23.61], [-7.82, 1.38, 23.61], [-7.82, 0.01, 25.62], [-5.91, 4.1, 25.65], [-5.93, 2.71, 27.67], [-7.84, 1.24, 27.71], [-7.79, 5.39, 29.81], [-5.64, 4.04, 29.71], [-5.86, 3.64, 6.76], [-3.9, 0.52, 6.79], [-1.95, 2.75, 8.01], [-11.72, 1.4, 7.99], [-3.9, 0.0, 9.93], [-1.95, 4.15, 9.93], [-1.95, 2.77, 11.88], [-3.91, 1.38, 11.88], [-3.91, 0.0, 13.84], [-1.96, 4.15, 13.84], [-1.96, 2.77, 15.79], [-3.91, 1.38, 15.79], [-3.91, 5.53, 17.75], [-1.96, 4.15, 17.75], [-1.96, 2.77, 19.7], [-3.91, 1.38, 19.7], [-3.91, 0.0, 21.66], [-1.96, 4.15, 21.66], [-1.96, 2.77, 23.61], [-3.91, 1.38, 23.61], [-3.96, 5.5, 25.52], [-1.96, 4.19, 25.51], [-1.98, 2.79, 27.43], [-3.96, 1.44, 27.39], [-3.91, 0.05, 29.25], [-1.92, 4.37, 29.21], [-1.95, 3.64, 6.76], [-11.72, 0.52, 6.79], [-9.77, 2.75, 8.01], [-7.81, 1.4, 7.99], [-11.72, 0.0, 9.93], [-9.77, 4.15, 9.93], [-9.77, 2.77, 11.88], [-11.73, 1.38, 11.88], [0.0, 0.0, 13.84], [-9.78, 4.15, 13.84], [-9.78, 2.77, 15.79], [0.0, 1.38, 15.79], [0.0, 5.53, 17.75], [-9.78, 4.15, 17.75], [-9.78, 2.77, 19.7], [0.0, 1.38, 19.7], [0.0, 0.0, 21.66], [-9.78, 4.15, 21.66], [-9.78, 2.77, 23.61], [0.0, 1.38, 23.61], [-11.69, 5.51, 25.51], [-9.73, 4.11, 25.65], [-9.71, 2.76, 27.69], [-11.68, 1.51, 27.33], [-11.63, 0.01, 29.06], [-10.05, 3.97, 29.83], [-9.77, 3.64, 6.76], [-7.81, 0.52, 6.79], [-2.76, 0.34, 48.95], [-4.18, 3.11, 48.95], [-2.71, 4.11, 49.24], [-4.22, 1.35, 49.24], [-1.52, 3.2, 47.73], [-5.41, 0.44, 47.73], [-1.62, 0.99, 47.61], [-5.31, 3.75, 47.61], [-2.54, 0.41, 45.98], [-4.39, 3.16, 45.99], [-2.67, 4.01, 46.03], [-4.27, 1.24, 46.03], [-1.55, 3.19, 44.4], [-5.39, 0.39, 44.4], [-1.63, 0.97, 44.4], [-5.3, 3.7, 44.4], [-2.54, 0.41, 42.78], [-4.4, 3.15, 42.78], [-2.7, 4.02, 42.78], [-4.26, 1.23, 42.78], [-1.55, 3.19, 41.15], [-5.39, 0.39, 41.16], [-1.63, 0.97, 41.16], [-5.3, 3.7, 41.16], [-2.54, 0.41, 39.53], [-4.4, 3.15, 39.53], [-2.7, 4.02, 39.53], [-4.26, 1.23, 39.53], [-1.55, 3.19, 37.91], [-5.39, 0.39, 37.91], [-1.63, 0.97, 37.91], [-5.3, 3.7, 37.91], [-2.54, 0.41, 36.29], [-4.4, 3.15, 36.29], [-2.7, 4.02, 36.29], [-4.26, 1.23, 36.29], [-1.56, 3.18, 34.64], [-5.38, 0.43, 34.66], [-1.6, 0.98, 34.79], [-5.31, 3.76, 34.67], [-2.5, 0.52, 33.17], [-4.4, 3.27, 33.09], [-2.74, 4.16, 33.05], [-4.21, 1.38, 33.14], [-1.68, 3.27, 31.39], [-5.09, 1.14, 31.25], [-1.45, 1.32, 31.94], [-5.43, 3.38, 31.33], [-8.62, 0.34, 48.95], [-10.04, 3.11, 48.95], [-8.58, 4.11, 49.24], [-10.09, 1.35, 49.24], [-7.39, 3.2, 47.73], [-11.28, 0.44, 47.73], [-7.49, 0.99, 47.61], [-11.18, 3.75, 47.61], [-8.41, 0.41, 45.98], [-10.26, 3.16, 45.99], [-8.54, 4.01, 46.03], [-10.13, 1.24, 46.03], [-7.42, 3.19, 44.4], [-11.25, 0.39, 44.4], [-7.5, 0.97, 44.4], [-11.17, 3.7, 44.4], [-8.4, 0.41, 42.78], [-10.27, 3.15, 42.78], [-8.56, 4.02, 42.78], [-10.13, 1.23, 42.78], [-7.42, 3.19, 41.15], [-11.25, 0.39, 41.16], [-7.5, 0.97, 41.16], [-11.17, 3.7, 41.16], [-8.4, 0.41, 39.53], [-10.27, 3.15, 39.53], [-8.56, 4.02, 39.53], [-10.13, 1.23, 39.53], [-7.42, 3.19, 37.91], [-11.25, 0.39, 37.91], [-7.5, 0.97, 37.91], [-11.17, 3.7, 37.91], [-8.4, 0.41, 36.29], [-10.27, 3.15, 36.29], [-8.56, 4.02, 36.29], [-10.13, 1.23, 36.29], [-7.39, 3.16, 34.71], [-11.25, 0.42, 34.63], [-7.48, 0.96, 34.67], [-11.15, 3.72, 34.62], [-8.34, 0.35, 33.07], [-10.18, 3.16, 33.09], [-8.49, 3.99, 33.06], [-9.99, 1.24, 33.06], [-7.67, 3.01, 31.37], [-11.22, 1.09, 31.31], [-7.39, 0.87, 31.43], [-10.78, 3.36, 31.27]], "relaxed_positions_A": [[-5.86, 2.75, 8.01], [-3.9, 1.4, 7.99], [-7.81, 0.0, 9.93], [-5.86, 4.15, 9.93], [-5.86, 2.77, 11.88], [-7.82, 1.38, 11.88], [-7.82, 0.0, 13.84], [-5.87, 4.15, 13.84], [-5.87, 2.77, 15.79], [-7.82, 1.38, 15.79], [-7.82, 5.53, 17.75], [-5.87, 4.15, 17.75], [-5.87, 2.77, 19.7], [-7.82, 1.38, 19.7], [-7.82, 0.0, 21.66], [-5.87, 4.15, 21.66], [-5.87, 2.77, 23.61], [-7.82, 1.38, 23.61], [-7.81, -0.01, 25.6], [-5.9, 4.11, 25.63], [-5.92, 2.73, 27.66], [-7.81, 1.25, 27.66], [-7.79, 5.4, 29.76], [-5.67, 4.05, 29.71], [-5.86, 3.64, 6.76], [-3.9, 0.52, 6.79], [-1.95, 2.75, 8.01], [-11.72, 1.4, 7.99], [-3.9, 0.0, 9.93], [-1.95, 4.15, 9.93], [-1.95, 2.77, 11.88], [-3.91, 1.38, 11.88], [-3.91, 0.0, 13.84], [-1.96, 4.15, 13.84], [-1.96, 2.77, 15.79], [-3.91, 1.38, 15.79], [-3.91, 5.53, 17.75], [-1.96, 4.15, 17.75], [-1.96, 2.77, 19.7], [-3.91, 1.38, 19.7], [-3.91, 0.0, 21.66], [-1.96, 4.15, 21.66], [-1.96, 2.77, 23.61], [-3.91, 1.38, 23.61], [-3.94, 5.51, 25.53], [-1.96, 4.18, 25.52], [-1.98, 2.79, 27.43], [-3.95, 1.44, 27.4], [-3.94, 0.07, 29.29], [-1.94, 4.36, 29.22], [-1.95, 3.64, 6.76], [-11.72, 0.52, 6.79], [-9.77, 2.75, 8.01], [-7.81, 1.4, 7.99], [-11.72, 0.0, 9.93], [-9.77, 4.15, 9.93], [-9.77, 2.77, 11.88], [-11.73, 1.38, 11.88], [0.0, 0.0, 13.84], [-9.78, 4.15, 13.84], [-9.78, 2.77, 15.79], [0.0, 1.38, 15.79], [0.0, 5.53, 17.75], [-9.78, 4.15, 17.75], [-9.78, 2.77, 19.7], [0.0, 1.38, 19.7], [0.0, 0.0, 21.66], [-9.78, 4.15, 21.66], [-9.78, 2.77, 23.61], [0.0, 1.38, 23.61], [-11.7, 5.52, 25.53], [-9.73, 4.12, 25.62], [-9.68, 2.75, 27.64], [-11.69, 1.5, 27.36], [-11.64, 0.0, 29.12], [-9.96, 4.03, 29.68], [-9.77, 3.64, 6.76], [-7.81, 0.52, 6.79], [-2.78, 0.37, 48.99], [-4.2, 3.13, 48.99], [-2.74, 4.13, 49.28], [-4.25, 1.37, 49.28], [-1.55, 3.23, 47.77], [-5.44, 0.46, 47.77], [-1.65, 1.01, 47.64], [-5.34, 3.78, 47.64], [-2.57, 0.43, 46.02], [-4.41, 3.18, 46.02], [-2.7, 4.03, 46.07], [-4.29, 1.26, 46.07], [-1.58, 3.21, 44.43], [-5.41, 0.41, 44.44], [-1.66, 0.99, 44.44], [-5.32, 3.72, 44.43], [-2.56, 0.44, 42.81], [-4.43, 3.17, 42.81], [-2.72, 4.05, 42.81], [-4.29, 1.25, 42.81], [-1.58, 3.21, 41.19], [-5.41, 0.41, 41.19], [-1.66, 0.99, 41.19], [-5.32, 3.72, 41.19], [-2.56, 0.44, 39.57], [-4.43, 3.17, 39.57], [-2.72, 4.05, 39.57], [-4.29, 1.25, 39.57], [-1.58, 3.21, 37.95], [-5.41, 0.41, 37.95], [-1.66, 0.99, 37.95], [-5.32, 3.72, 37.95], [-2.56, 0.44, 36.32], [-4.43, 3.17, 36.32], [-2.72, 4.05, 36.32], [-4.29, 1.25, 36.32], [-1.59, 3.2, 34.63], [-5.39, 0.45, 34.68], [-1.63, 1.0, 34.84], [-5.34, 3.79, 34.73], [-2.52, 0.56, 33.21], [-4.47, 3.31, 33.13], [-2.82, 4.2, 33.08], [-4.24, 1.42, 33.16], [-1.95, 3.23, 31.38], [-5.16, 1.16, 31.27], [-1.41, 1.4, 32.05], [-5.49, 3.39, 31.34], [-8.65, 0.37, 48.99], [-10.07, 3.13, 48.99], [-8.61, 4.13, 49.28], [-10.11, 1.37, 49.28], [-7.41, 3.23, 47.77], [-11.3, 0.46, 47.77], [-7.52, 1.01, 47.64], [-11.2, 3.78, 47.64], [-8.43, 0.43, 46.02], [-10.28, 3.18, 46.02], [-8.56, 4.03, 46.07], [-10.16, 1.26, 46.07], [-7.44, 3.21, 44.43], [-11.28, 0.41, 44.44], [-7.52, 0.99, 44.44], [-11.19, 3.72, 44.43], [-8.43, 0.44, 42.81], [-10.29, 3.17, 42.81], [-8.59, 4.05, 42.81], [-10.15, 1.25, 42.81], [-7.44, 3.21, 41.19], [-11.28, 0.41, 41.19], [-7.52, 0.99, 41.19], [-11.19, 3.72, 41.19], [-8.43, 0.44, 39.57], [-10.29, 3.17, 39.57], [-8.59, 4.05, 39.57], [-10.15, 1.25, 39.57], [-7.44, 3.21, 37.95], [-11.28, 0.41, 37.95], [-7.52, 0.99, 37.95], [-11.19, 3.72, 37.95], [-8.43, 0.44, 36.32], [-10.29, 3.17, 36.32], [-8.59, 4.05, 36.32], [-10.15, 1.25, 36.32], [-7.41, 3.18, 34.76], [-11.27, 0.45, 34.64], [-7.5, 0.98, 34.7], [-11.17, 3.74, 34.63], [-8.35, 0.38, 33.09], [-10.14, 3.18, 33.11], [-8.46, 4.04, 33.13], [-10.01, 1.26, 33.09], [-7.79, 3.02, 31.41], [-11.21, 1.18, 31.3], [-7.42, 0.89, 31.42], [-10.32, 3.25, 31.16]], "largest_force_eV_per_A": 0.032}, "notes_on_the_results": {"warnings": ["Alone, the slab of SiGe has states deep in its gap, as a face that isn't fully reconstructed does. Its bare levels, the dipole and the work may therefore be far from a real surface's, and so may the line-up where the crystals hardly bond."]}, "run_times": ["structure search with the learned potential PET-MAD and D3 (174 atoms): 336 s on 16 vCPUs (AMD EPYC).", "r²SCAN+rVV10 potentials and edges of a bulk crystal in our DFT code, 2 runs (2 to 8 atoms): 3 to 5 s each on 16 vCPUs (AMD EPYC).", "HSE06 band edges of a bulk crystal in our DFT code, 2 runs (2 to 8 atoms): 4 to 9 s each on 16 vCPUs (AMD EPYC).", "r²SCAN+rVV10 relaxation of a slab in our DFT code, 5 runs (78 to 174 atoms): 90 to 1,578 s each on 16 vCPUs (AMD EPYC, Intel Xeon).", "r²SCAN+rVV10 single point of a slab in our DFT code, 5 runs (78 to 174 atoms): 49 to 315 s each on 16 vCPUs (AMD EPYC, Intel Xeon)."]}